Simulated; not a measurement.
{"formula": "Sc8NiAu2", "space_group": "C2/m", "property": "Bader charges", "method": {"name": "r²SCAN, with Bader's analysis of the density", "program": "our DFT code", "known_error": "In our tests on over 100 crystals, our DFT code's and VASP's mean charges of an element differed by 0.01 e in the median, and by about 0.3 e at most, in perchlorates, where our DFT code's match a calculation with all the electrons."}, "notes": ["Sites are numbered by element in the order of the structure's list, and are given only where an element's atoms differ by 0.05 e or more.", "A Bader charge is not an oxidation state: in a salt it's usually smaller, and in an alloy it also counts how the atoms share the space.", "Our own script averages the atoms' charges, and gives any maximum of the density on a bond between two like atoms of a non-metal or metalloid to those atoms.", "Electrons between the atoms, as in an electride, count as an atom's unless the density has a maximum there.", "The values leave out spin–orbit coupling.", "The remaining notes are on the crystal's structure and ground state.", "r²SCAN can give a metal moments that are too large, or that the real one lacks, and can choose the wrong order."], "caution": "The crystal's structure or ground state is in some doubt; see the notes after the results.", "values": {"mean_charges_e": {"Sc": 1.26, "Ni": -3.47, "Au": -3.32}, "charges_of_unlike_sites_e": {"Sc1": 1.1, "Sc2": 1.4, "Sc3": 1.34, "Sc4": 1.23}, "mean_basin_volumes_Å3": {"Sc": 14.2, "Ni": 38.0, "Au": 39.6}}, "structure": {"cell": {"a": 16.003, "b": 4.784, "c": 6.355, "beta": 108.24}, "sites": [["Sc", "4i", 0.0923, 0, 0.4407], ["Sc", "4i", 0.1595, 0, 0.9612], ["Sc", "4i", 0.3006, 0, 0.7033], ["Sc", "4i", 0.4747, 0, 0.2143], ["Ni", "2a", 0, 0, 0], ["Au", "4i", 0.3162, 0, 0.2926]], "relaxed_in": "r²SCAN", "starting_structure": "a guess, made by putting other elements into a known structure and scaling its cell"}, "ground_state": {"method": "r²SCAN", "program": "our DFT code", "energy_above_hull_meV_per_atom": 28, "magnetic_order": "ferromagnetic", "kind_of_order_is_decided_in_this_method": false}, "notes_on_the_results": {"notes": ["The remaining notes are on the crystal's structure and ground state.", "The magnetic order is undecided, since the lowest states are too close to rank with confidence."]}, "run_times": {"this_property": ["Our DFT code, r²SCAN single point with Bader charges (11 atoms, 432 k-points, spin-polarised): 88 s on 16 vCPUs (Intel Xeon)."]}}